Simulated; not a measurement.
{"formula": "CaPdPtAl2", "space_group": "P4/nmm", "property": "orbital make-up of the electronic states", "method": {"name": "r²SCAN, with Löwdin's projections of the states", "program": "our DFT code", "known_error": "In our tests on 61 crystals, our DFT code and VASP agreed within 0.05 eV on a centre and 1 point on a share nine times in ten, but another choice of orbitals often changes a share by 10 to 60% of itself, and typically moves a centre by 0.1 eV, or by 0.3 for an early metal's d and 0.7 for a metal's p."}, "notes": ["Our DFT code projects the states on free atoms' orbitals, made orthogonal by Löwdin's method, and our own script averages over energy, so counts and shares are approximate.", "A shell's centre is the mean energy of the middle 80% of its filled states, over all its element's atoms, and its marks are the means around their 10% and 90% points. Its count includes its share of the bonds, so a formally empty shell has one too.", "Energies are from the Fermi level, and states are counted down to −12 eV, or −17 for Al 3p. A shell may have gaps between its marks, so its centre is a mean and needn't be a level. Weight in a distant band can pull a mark far out, and the centre too.", "Densities of states are of both spins, and are converged to about 5%, except beside narrow peaks and in dips. Those at the Fermi level are averaged over about 0.1 eV, so beside a steep edge they take in its tail.", "The rest of the states lies in shells that aren't named, such as most elements' outer s, or in no orbital, as between the atoms. Most metals' empty p shells aren't projected on, so their neighbours' counts and shares take in part of that weight.", "The empty d shell of Ca is projected on for the shares, and not for the counts.", "The d shell of Ca is wide enough to take in part of the neighbours' states, so its weight at the Fermi level can be too high.", "These states are calculated without spin–orbit coupling, which would split Pt 5d."], "structure": {"origin_choice": 2, "cell": {"a": 4.303, "c": 10.117}, "sites": [["Ca", "2c", 0.25, 0.25, 0.2477], ["Pd", "2a", 0.75, 0.25, 0], ["Pt", "2c", 0.25, 0.25, 0.6325], ["Al", "2b", 0.75, 0.25, 0.5], ["Al", "2c", 0.25, 0.25, 0.8759]], "relaxed_in": "r²SCAN", "starting_structure": "a guess, made by putting other elements into a known structure and scaling its cell"}, "values": {"filled_shells": {"Pd 4d": {"electrons_per_atom": 9.4, "centre_eV": -3.77, "lower_mark_eV": -5.1, "upper_mark_eV": -2.6}, "Pt 5d": {"electrons_per_atom": 9.2, "centre_eV": -3.96, "lower_mark_eV": -5.2, "upper_mark_eV": -2.8}, "Al 3p": {"electrons_per_atom": 2.3, "centre_eV": -3.26, "lower_mark_eV": -6.4, "upper_mark_eV": -0.4}}, "states_at_the_fermi_level_per_eV_per_atom": 0.45, "mean_states_per_eV_per_atom_in_ranges_from_the_fermi_level": {"−1.5 to 0 eV": 0.35, "−0.3 to 0 eV": 0.45, "0 to 0.3 eV": 0.5, "0 to 1.5 eV": 0.45}, "shares_at_the_fermi_level_percent": {"Al 3p": 43, "Ca 3d": 16, "Pd 4d": 12, "Pt 5d": 9, "the rest": 19}, "states_at_the_fermi_level_per_eV_per_atom_of_its_element": {"Ca 3d": 0.37, "Pd 4d": 0.28, "Pt 5d": 0.2, "Al 3p": 0.49}}, "ground_state": {"method": "r²SCAN", "program": "our DFT code", "energy_above_hull_meV_per_atom": 2, "magnetic_order": "none"}, "notes_on_the_results": {"notes": ["Within 1.5 eV of the Fermi level the density of states, per eV and atom and averaged over about 0.1 eV, is highest (0.52) at +0.25 eV. Within 1.5 eV of the Fermi level it is lowest (0.25) at −1.40 eV."]}, "run_times": {"this_property": ["Our DFT code, r²SCAN single point with density of states, 2 runs (10 atoms, 256 k-points, 1,575-point k-mesh for the density of states): 13 s each on 16 vCPUs (AMD EPYC).", "Of these, the runs added for the analysis of the shells (methods run: r²SCAN) used 3.5 vCPU-minutes.", "Of these, the runs added for the analysis of the Fermi level (methods run: r²SCAN) used 3.5 vCPU-minutes.", "A calculation may also rest on runs that weren't added for it."]}}